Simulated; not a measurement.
{"formula": "Fr2PtSe2", "space_group": "Immm", "property": "orbital make-up of the electronic states", "method": {"name": "r²SCAN+rVV10, with Löwdin's projections of the states", "program": "our DFT code", "known_error": "In our tests on 61 crystals, our DFT code and VASP agreed within 0.05 eV on a centre and 1 point on a share nine times in ten, but another choice of orbitals often changes a share by 10 to 60% of itself, and typically moves a centre by 0.1 eV, or by 0.3 for an early metal's d and 0.7 for a metal's p."}, "notes": ["Our DFT code projects the states on free atoms' orbitals, made orthogonal by Löwdin's method, and our own script averages over energy, so counts and shares are approximate.", "A shell's centre is the mean energy of the middle 80% of its filled states, over all its element's atoms, and its marks are the means around their 10% and 90% points. Its count includes its share of the bonds, so a formally empty shell has one too.", "Energies are from the valence-band top, and states are counted down to −12 eV, or −17 for Se 4p. A shell may have gaps between its marks, so its centre is a mean and needn't be a level. Weight in a distant band can pull a mark far out, and the centre too.", "The shares of the highest filled and the lowest empty state are means over any states that are degenerate with them. Those within 0.3 eV can differ, since a flatter band nearby can outweigh that state.", "The rest of the states lies in shells that aren't named, such as most elements' outer s, or in no orbital, as between the atoms. Most metals' empty p shells aren't projected on, so their neighbours' counts and shares take in part of that weight.", "These states are calculated without spin–orbit coupling, which would split Pt 5d and Se 4p.", "The remaining notes are on the crystal's structure and ground state.", "Nearly all the compounds of Fr from which the hull is built are copies of like elements' compounds, so a missing competing phase is likelier than usual.", "The gap in r²SCAN+rVV10 is typically 20 to 30% too narrow, by our tests."], "values": {"filled_shells": {"Pt 5d": {"electrons_per_atom": 8.8, "centre_eV": -2.67, "lower_mark_eV": -4.8, "upper_mark_eV": -1.0}, "Se 4p": {"electrons_per_atom": 4.8, "centre_eV": -2.78, "lower_mark_eV": -5.5, "upper_mark_eV": -0.8}}, "shares_within_0.3_eV_of_the_valence_band_top_percent": {"Se 4p": 56, "Pt 5d": 38, "the rest": 5}, "shares_within_0.3_eV_of_the_conduction_band_bottom_percent": {"Se 4p": 43, "Pt 5d": 33, "the rest": 24}, "shares_of_the_highest_filled_state_percent": {"Se 4p": 61, "Pt 5d": 35, "the rest": 3}, "shares_of_the_lowest_empty_state_percent": {"Se 4p": 38, "Pt 5d": 34, "the rest": 28}}, "structure": {"cell": {"a": 3.856, "b": 7.837, "c": 10.865}, "sites": [["Fr", "4i", 0, 0, 0.3047], ["Pt", "2b", 0, 0.5, 0.5], ["Se", "4g", 0, 0.2041, 0]], "relaxed_in": "r²SCAN+rVV10", "starting_structure": "a guess, made by putting other elements into another crystal's structure, with its cell estimated from like compounds, by learned potentials and a fit to DFT's volumes"}, "ground_state": {"method": "r²SCAN+rVV10", "program": "our DFT code", "energy_above_hull_meV_per_atom": 0, "magnetic_order": "none"}, "run_times": {"this_property": ["Our DFT code, r²SCAN+rVV10 single point with density of states (5 atoms, 7×7×7 k-mesh, 16×16×16 k-mesh for the density of states): 36 s on 16 vCPUs (Intel Xeon)."]}}